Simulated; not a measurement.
{"material": "P6₃/mmc MnTe(11-20) on P6₃mc CdSe(10-10)", "family": "junctions of semiconductors and insulators", "design": {"substrate": "CdSe", "film": "MnTe", "fit": 1}, "method": "One abrupt interface between two stoichiometric slabs in vacuum, at 0 K, with the film strained to the substrate. Indices are on the axes of each space group's standard setting. Each crystal was relaxed beforehand in r²SCAN+rVV10 in VASP. The learned potential PET-MAD ranked its faces and endings, and with D3 chose the arrangement, and but for magnetic metals and some other magnets set the film's thinning and inner displacements and each slab's far face, which DFT holds as they are. r²SCAN+rVV10 in our DFT code (PAW, 480 eV, dipole correction) relaxed up to 6 Å on each side of the interface, and the same atoms of each slab alone, for up to three pairs of endings. The values are those of the pair with the highest work of separation less the cost of its two cuts, which is the potential's less what the bare slabs gain in DFT. Band edges are those of the unstrained bulk crystals in HSE06, plus any spin–orbit shift from r²SCAN in VASP, lined up by the atoms' potentials in each slab's middle, and followed to the interface along any field there.", "check_against_measurements": {"summary": "The valence offsets were compared with published measurements on 103 pairs, whatever face was measured, and the conduction offsets on 40, many of them derived from measured gaps. They were 0.91 and 0.93 eV off (root mean square). Half of the valence offsets were within 0.38 eV, but 19 missed by over 1 eV, and the worst by 3.9 eV. Sorted afterwards, those with a face that is said to be made neutral by a partly filled plane, or with a warning of a field, did no better than predicting no change, and those with a gap of over 6 eV were about 1.2 eV off. The work and the dipole are unchecked. About a fifth of the library was added after this comparison: most of its magnets, ordered alloys and semimetals, every crystal of over 24 atoms, and those with Pr, Nd or a noble gas.", "properties": {"valence offset": {"bar": "missed, with a mean error in a change of 0.92 eV, against a bar of 0.35 and 1.76 for predicting no change", "least_change_taken_as_resolved": "0.95 eV"}, "conduction offset": {"bar": "missed, with a mean error in a change of 0.70 eV, against a bar of 0.35 and 1.42 for predicting no change", "least_change_taken_as_resolved": "0.95 eV"}}}, "warnings": ["HSE06 can miss a magnet's gap by over 1 eV. It makes those of iron(III)'s and chromium(III)'s oxides too wide, and those of manganese(II)'s compounds too narrow.", "Nothing tests how far the two crystals would react in time, or whether this interface could be grown. Other faces, endings or oxygen contents can give very different values."], "caution": "Some of these results are doubtful; see the notes after them.", "substrate": {"formula": "CdSe", "space_group": "P6_3mc", "lattice_lengths_A": [4.328, 4.328, 7.049], "face": "(10-10)", "cells_in_the_ending": 1, "outer_planes_before_relaxing": "CdSe, CdSe at 1.2 Å", "on_the_relaxed_bare_face": "each element's outermost atom lies at a depth of 0.0 Å for Se and 0.8 Å for Cd", "hse06_gap_eV": 1.46, "r2scan_rvv10_gap_without_spin_orbit_coupling_eV": 1.08, "spin_orbit_coupling_included": true, "bare_ionisation_energy_eV": 6.23, "bare_electron_affinity_eV": 4.77}, "film": {"formula": "MnTe", "space_group": "P6_3/mmc", "lattice_lengths_A": [4.113, 4.113, 6.571], "face": "(11-20)", "cells_in_the_ending": 1, "outer_planes_before_relaxing": "Mn₂Te₂, Mn₂Te₂ at 2.1 Å", "on_the_relaxed_bare_face": "each element's outermost atom lies at a depth of 0.0 Å for Te and 0.7 Å for Mn", "space_group_note": "The group is that without the spins. The cell was relaxed in a magnetic order of lower symmetry.", "note": "The lattice lengths are the unstrained crystal's, and the bare levels the strained film's.", "hse06_gap_eV": 1.07, "r2scan_rvv10_gap_without_spin_orbit_coupling_eV": 0.75, "spin_orbit_coupling_included": true, "bare_ionisation_energy_eV": 4.98, "bare_electron_affinity_eV": 3.91}, "fit": "2 cells of MnTe(11-20) on 3 of CdSe(10-10), with [1-100] along [0001], in 91.5 Å² and 160 atoms; the film is strained by −1.1% and −1.2% in the plane and +1.0% along its normal", "values": {"valence_offset_eV": 1.24, "conduction_offset_eV": 0.85, "work_of_separation_J_per_m2": 0.69, "shortest_distance_across_A": 2.6, "interface_dipole_eV": -0.01, "alignment": "staggered (type II), with the lower conduction edge in CdSe and the higher valence edge in MnTe"}, "standard_errors": {"valence_offset_eV": 0.2, "conduction_offset_eV": 0.2, "interface_dipole_eV": 0.2}, "definitions": {"valence_offset_eV": "The film's valence edge less the substrate's.", "conduction_offset_eV": "The film's conduction edge less the substrate's.", "work_of_separation_J_per_m2": "The energy to part the interface into two relaxed slabs, with the film still strained.", "shortest_distance_across_A": "The shortest distance between an atom of the substrate and one of the film.", "interface_dipole_eV": "How far joining raises the film's levels against the substrate's, from where a common vacuum level puts them.", "standard_errors": "Rough allowances for tied endings, a field in a slab, charge in r²SCAN's bands or a semimetal's gap on the k-mesh. They aren't statistical, and leave out the method's own error."}, "search": ["the learned potential PET-MAD, with D3's dispersion, relaxed 32 placings, and has a work of separation of 0.71 J/m² for this one", "CdSe ends, before relaxing and in one cell of its face, in CdSe, CdSe at 1.2 Å", "MnTe ends, before relaxing and in one cell of its face, in Mn₂Te₂, Mn₂Te₂ at 2.1 Å", "the potential has no spin, and was given Mg in place of Mn"], "other_endings": [], "bonding": "shortest distance across 2.60 Å (Mn–Se, the film's atom first); contacts within 1.17 times their covalent radii and 0.7 Å of both atoms' shortest: Mn–Se 4.4 per nm² at 2.60–2.78 Å, Te–Cd 5.5 per nm² at 2.81–3.22 Å", "magnetism": ["bulk MnTe is antiferromagnetic, with 4.3 µB on Mn, which came lowest from 6 collinear starts in VASP's r²SCAN before it was relaxed, by 33 meV for each magnetic atom; longer and non-collinear orders weren't tried, and the real crystal's may differ", "in our DFT code's spheres, which differ from VASP's, its magnetic atoms nearest the interface have 4.2 to 4.4 µB on Mn, against 4.3 µB on Mn at the bare face; inside the slab they have 4.3 to 4.4 µB on Mn", "MnTe's cells are counted as magnetic ones, and its slab's moments needn't cancel", "MnTe's spin–orbit shifts are for one arbitrary direction of its spins", "with spins started as in the bulk, the joined cell has 0.0 µB, and its parts 0.0"], "moments_of_the_structures_atoms_bohr_magnetons": [0.0, -0.0, 0.0, 0.0, -0.0, -0.0, -0.0, -0.0, -0.0, -0.0, -0.0, 0.0, -0.0, 0.0, 0.0, 0.0, 0.0, 0.0, 0.0, -0.0, 0.01, 0.0, -0.0, 0.0, -0.0, -0.0, 0.0, 0.0, -0.0, 0.0, -0.0, 0.0, -0.0, 0.0, -0.0, -0.0, 0.0, -0.0, -0.0, 0.0, -0.0, 0.0, 0.0, 0.0, -0.01, -0.0, 0.0, -0.0, 0.0, -0.0, 0.0, 0.0, -0.0, 0.0, 0.0, 0.0, 0.0, 0.0, 0.0, 0.0, -0.0, 0.0, -0.0, -0.0, -0.0, -0.0, -0.0, -0.0, -0.0, 0.0, 0.0, -0.0, 4.34, -4.34, -0.0, 0.0, 4.4, -4.4, -0.0, -0.0, 4.35, -4.35, -0.0, 0.0, 4.36, -4.36, -0.0, 0.0, 4.33, -4.33, -0.0, 0.0, 4.33, -4.33, -0.0, 0.0, 4.33, -4.33, -0.0, 0.0, 4.33, -4.33, -0.0, 0.0, 4.33, -4.33, -0.0, -0.0, 4.34, -4.34, -0.0, 0.0, 4.24, -4.24, -0.01, 0.0, 4.34, -4.34, -0.0, 0.0, 4.4, -4.4, -0.0, -0.0, 4.35, -4.35, -0.0, 0.0, 4.36, -4.36, -0.0, 0.0, 4.33, -4.33, -0.0, 0.0, 4.33, -4.33, 0.0, 0.0, 4.33, -4.33, 0.0, 0.0, 4.33, -4.33, 0.0, 0.0, 4.33, -4.33, 0.0, -0.0, 4.31, -4.31, 0.0, -0.0, 4.36, -4.36, 0.01, 0.0], "structure": {"cell_A": [[0.0, 7.049, 0.0], [-12.985, 0.0, 0.0], [0.0, 0.0, 57.6]], "symbols": "Cd Se Cd Se Cd Se Cd Se Cd Se Cd Se Cd Se Cd Se Cd Se Cd Se Cd Se Cd Se Cd Se Cd Se Cd Se Cd Se Cd Se Cd Se Cd Se Cd Se Cd Se Cd Se Cd Se Cd Se Cd Se Cd Se Cd Se Cd Se Cd Se Cd Se Cd Se Cd Se Cd Se Cd Se Cd Se Cd Se Mn Mn Te Te Mn Mn Te Te Mn Mn Te Te Mn Mn Te Te Mn Mn Te Te Mn Mn Te Te Mn Mn Te Te Mn Mn Te Te Mn Mn Te Te Mn Mn Te Te Mn Mn Te Te Mn Mn Te Te Mn Mn Te Te Mn Mn Te Te Mn Mn Te Te Mn Mn Te Te Mn Mn Te Te Mn Mn Te Te Mn Mn Te Te Mn Mn Te Te Mn Mn Te Te Mn Mn Te Te", "substrate_atoms": 72, "positions_from_the_learned_potential_A": [[-6.49, 6.54, 7.57], [-6.49, 4.15, 6.73], [-8.66, 3.52, 8.08], [-8.66, 0.8, 8.2], [-4.33, 7.0, 10.72], [-4.33, 4.35, 10.64], [-6.49, 3.52, 11.91], [-6.49, 0.87, 11.91], [-6.49, 7.05, 14.41], [-6.49, 4.39, 14.41], [-8.66, 3.52, 15.66], [-8.66, 0.87, 15.66], [-4.33, 7.05, 18.16], [-4.33, 4.39, 18.16], [-6.49, 3.52, 19.41], [-6.49, 0.87, 19.41], [-6.49, 7.05, 21.91], [-6.49, 4.39, 21.91], [-8.66, 3.59, 23.21], [-8.66, 0.94, 23.17], [-4.39, 6.87, 25.61], [-4.35, 4.25, 25.58], [-6.56, 3.72, 27.07], [-6.4, 1.03, 26.94], [-2.16, 6.54, 7.57], [-2.16, 4.15, 6.73], [-4.33, 3.52, 8.08], [-4.33, 0.8, 8.2], [-12.98, 7.0, 10.72], [-0.0, 4.35, 10.64], [-2.16, 3.52, 11.91], [-2.16, 0.87, 11.91], [-2.16, 7.05, 14.41], [-2.16, 4.39, 14.41], [-4.33, 3.52, 15.66], [-4.33, 0.87, 15.66], [-0.0, 7.05, 18.16], [-0.0, 4.39, 18.16], [-2.16, 3.52, 19.41], [-2.16, 0.87, 19.41], [-2.16, 7.05, 21.91], [-2.16, 4.39, 21.91], [-4.33, 3.48, 23.08], [-4.32, 0.83, 23.18], [-12.92, 6.87, 25.61], [-12.95, 4.25, 25.58], [-2.16, 3.32, 26.69], [-2.16, 0.49, 27.0], [-10.82, 6.54, 7.57], [-10.82, 4.15, 6.73], [-12.99, 3.52, 8.08], [-12.98, 0.8, 8.2], [-8.66, 7.0, 10.72], [-8.66, 4.35, 10.64], [-10.82, 3.52, 11.91], [-10.82, 0.87, 11.91], [-10.82, 7.05, 14.41], [-10.82, 4.39, 14.41], [-12.99, 3.52, 15.66], [-12.99, 0.87, 15.66], [-8.66, 7.05, 18.16], [-8.66, 4.39, 18.16], [-10.82, 3.52, 19.41], [-10.82, 0.87, 19.41], [-10.82, 7.05, 21.91], [-10.82, 4.39, 21.91], [-12.98, 3.48, 23.08], [-0.01, 0.83, 23.18], [-8.65, 0.23, 25.71], [-8.65, 4.61, 25.68], [-10.75, 3.72, 27.07], [-10.92, 1.03, 26.94], [-7.04, 0.56, 50.1], [-10.28, 0.56, 50.1], [-11.9, 5.46, 50.87], [-8.66, 2.7, 50.86], [-7.04, 4.08, 48.67], [-10.29, 4.09, 48.67], [-11.9, 1.82, 48.23], [-8.66, 6.34, 48.23], [-7.04, 0.56, 46.1], [-10.28, 0.56, 46.1], [-11.9, 5.25, 46.27], [-8.66, 2.91, 46.27], [-7.04, 4.08, 44.05], [-10.28, 4.08, 44.05], [-11.9, 1.72, 44.05], [-8.66, 6.44, 44.05], [-7.04, 0.56, 41.97], [-10.28, 0.56, 41.97], [-11.9, 5.25, 41.97], [-8.66, 2.92, 41.97], [-7.04, 4.08, 39.89], [-10.28, 4.08, 39.89], [-11.9, 1.72, 39.89], [-8.66, 6.44, 39.89], [-7.04, 0.56, 37.82], [-10.28, 0.56, 37.82], [-11.9, 5.25, 37.82], [-8.66, 2.92, 37.82], [-7.04, 4.08, 35.74], [-10.28, 4.08, 35.74], [-11.9, 1.72, 35.74], [-8.66, 6.44, 35.74], [-7.04, 0.57, 33.59], [-10.28, 0.57, 33.59], [-11.89, 5.24, 33.6], [-8.66, 2.92, 33.6], [-7.04, 4.07, 31.41], [-10.28, 4.06, 31.41], [-11.94, 1.71, 31.46], [-8.66, 6.41, 31.47], [-6.99, 0.55, 29.46], [-10.33, 0.54, 29.46], [-11.93, 5.24, 29.26], [-8.66, 2.89, 29.33], [-0.54, 0.56, 50.1], [-3.79, 0.56, 50.1], [-5.41, 5.46, 50.87], [-2.17, 2.7, 50.86], [-0.54, 4.08, 48.67], [-3.79, 4.09, 48.67], [-5.41, 1.82, 48.23], [-2.16, 6.34, 48.23], [-0.54, 0.56, 46.1], [-3.79, 0.56, 46.1], [-5.41, 5.25, 46.27], [-2.16, 2.91, 46.27], [-0.54, 4.08, 44.05], [-3.79, 4.08, 44.05], [-5.41, 1.72, 44.05], [-2.16, 6.44, 44.05], [-0.54, 0.56, 41.97], [-3.79, 0.56, 41.97], [-5.41, 5.25, 41.97], [-2.16, 2.92, 41.97], [-0.54, 4.08, 39.89], [-3.79, 4.08, 39.89], [-5.41, 1.72, 39.89], [-2.16, 6.44, 39.89], [-0.54, 0.56, 37.82], [-3.79, 0.56, 37.82], [-5.41, 5.25, 37.82], [-2.16, 2.92, 37.82], [-0.54, 4.08, 35.74], [-3.79, 4.08, 35.74], [-5.41, 1.72, 35.74], [-2.16, 6.44, 35.74], [-0.55, 0.56, 33.61], [-3.79, 0.56, 33.61], [-5.42, 5.25, 33.6], [-2.16, 2.93, 33.6], [-0.52, 4.12, 31.46], [-3.82, 4.12, 31.46], [-5.38, 1.72, 31.46], [-2.17, 6.44, 31.46], [-0.62, 0.53, 29.31], [-3.72, 0.53, 29.31], [-5.39, 5.24, 29.26], [-2.17, 2.95, 29.44]], "relaxed_positions_A": [[-6.49, 6.54, 7.57], [-6.49, 4.15, 6.73], [-8.66, 3.52, 8.08], [-8.66, 0.8, 8.2], [-4.33, 7.0, 10.72], [-4.33, 4.35, 10.64], [-6.49, 3.52, 11.91], [-6.49, 0.87, 11.91], [-6.49, 7.05, 14.41], [-6.49, 4.39, 14.41], [-8.66, 3.52, 15.66], [-8.66, 0.87, 15.66], [-4.33, 7.05, 18.16], [-4.33, 4.39, 18.16], [-6.49, 3.52, 19.41], [-6.49, 0.87, 19.41], [-6.49, 7.05, 21.91], [-6.49, 4.39, 21.91], [-8.66, 3.59, 23.22], [-8.66, 0.93, 23.17], [-4.39, 6.89, 25.65], [-4.35, 4.26, 25.6], [-6.55, 3.71, 27.09], [-6.41, 1.02, 26.98], [-2.16, 6.54, 7.57], [-2.16, 4.15, 6.73], [-4.33, 3.52, 8.08], [-4.33, 0.8, 8.2], [-12.98, 7.0, 10.72], [-0.0, 4.35, 10.64], [-2.16, 3.52, 11.91], [-2.16, 0.87, 11.91], [-2.16, 7.05, 14.41], [-2.16, 4.39, 14.41], [-4.33, 3.52, 15.66], [-4.33, 0.87, 15.66], [0.0, 7.05, 18.16], [0.0, 4.39, 18.16], [-2.16, 3.52, 19.41], [-2.16, 0.87, 19.41], [-2.16, 7.05, 21.91], [-2.16, 4.39, 21.91], [-4.33, 3.47, 23.1], [-4.32, 0.82, 23.19], [-12.92, 6.89, 25.65], [-12.96, 4.25, 25.6], [-2.16, 3.29, 26.7], [-2.16, 0.48, 27.05], [-10.82, 6.54, 7.57], [-10.82, 4.15, 6.73], [-12.99, 3.52, 8.08], [-12.98, 0.8, 8.2], [-8.66, 7.0, 10.72], [-8.66, 4.35, 10.64], [-10.82, 3.52, 11.91], [-10.82, 0.87, 11.91], [-10.82, 7.05, 14.41], [-10.82, 4.39, 14.41], [-12.99, 3.52, 15.66], [-12.99, 0.87, 15.66], [-8.66, 7.05, 18.16], [-8.66, 4.39, 18.16], [-10.82, 3.52, 19.41], [-10.82, 0.87, 19.41], [-10.82, 7.05, 21.91], [-10.82, 4.39, 21.91], [-12.98, 3.47, 23.1], [-0.01, 0.82, 23.19], [-8.66, 0.22, 25.73], [-8.66, 4.6, 25.69], [-10.76, 3.71, 27.09], [-10.9, 1.01, 26.97], [-7.04, 0.56, 49.96], [-10.28, 0.56, 49.96], [-11.9, 5.47, 50.73], [-8.66, 2.7, 50.72], [-7.04, 4.08, 48.53], [-10.29, 4.09, 48.53], [-11.9, 1.83, 48.09], [-8.66, 6.34, 48.09], [-7.04, 0.56, 45.96], [-10.28, 0.56, 45.95], [-11.9, 5.25, 46.13], [-8.66, 2.92, 46.13], [-7.04, 4.08, 43.91], [-10.28, 4.08, 43.91], [-11.9, 1.73, 43.91], [-8.66, 6.44, 43.91], [-7.04, 0.56, 41.83], [-10.28, 0.56, 41.83], [-11.9, 5.25, 41.83], [-8.66, 2.92, 41.83], [-7.04, 4.08, 39.75], [-10.28, 4.08, 39.75], [-11.9, 1.73, 39.75], [-8.66, 6.44, 39.75], [-7.04, 0.56, 37.68], [-10.28, 0.56, 37.68], [-11.9, 5.25, 37.68], [-8.66, 2.92, 37.68], [-7.04, 4.08, 35.6], [-10.28, 4.08, 35.6], [-11.9, 1.73, 35.6], [-8.66, 6.44, 35.6], [-7.04, 0.57, 33.53], [-10.28, 0.57, 33.53], [-11.9, 5.26, 33.53], [-8.66, 2.92, 33.52], [-7.03, 4.07, 31.39], [-10.28, 4.07, 31.4], [-11.93, 1.72, 31.43], [-8.66, 6.42, 31.43], [-6.98, 0.56, 29.47], [-10.33, 0.55, 29.47], [-11.93, 5.27, 29.29], [-8.66, 2.88, 29.38], [-0.54, 0.56, 49.96], [-3.79, 0.56, 49.96], [-5.41, 5.47, 50.73], [-2.17, 2.7, 50.72], [-0.55, 4.08, 48.53], [-3.79, 4.09, 48.53], [-5.41, 1.83, 48.09], [-2.17, 6.34, 48.09], [-0.54, 0.56, 45.96], [-3.79, 0.56, 45.95], [-5.41, 5.25, 46.13], [-2.16, 2.92, 46.13], [-0.54, 4.08, 43.91], [-3.79, 4.08, 43.91], [-5.41, 1.73, 43.91], [-2.16, 6.44, 43.91], [-0.54, 0.56, 41.83], [-3.79, 0.56, 41.83], [-5.41, 5.25, 41.83], [-2.16, 2.92, 41.83], [-0.54, 4.08, 39.75], [-3.79, 4.08, 39.75], [-5.41, 1.73, 39.75], [-2.16, 6.44, 39.75], [-0.54, 0.56, 37.68], [-3.79, 0.56, 37.68], [-5.41, 5.25, 37.68], [-2.16, 2.92, 37.68], [-0.54, 4.08, 35.6], [-3.79, 4.08, 35.6], [-5.41, 1.73, 35.6], [-2.16, 6.44, 35.6], [-0.54, 0.57, 33.55], [-3.79, 0.57, 33.55], [-5.42, 5.26, 33.53], [-2.16, 2.93, 33.53], [-0.5, 4.12, 31.43], [-3.83, 4.12, 31.43], [-5.38, 1.72, 31.43], [-2.17, 6.43, 31.45], [-0.64, 0.52, 29.37], [-3.7, 0.52, 29.37], [-5.39, 5.28, 29.29], [-2.17, 2.94, 29.49]], "largest_force_eV_per_A": 0.046}, "notes_on_the_results": {"warnings": ["In r²SCAN's narrower gaps the two crystals' bands overlap, so charge that passes between them may make the offsets too small."]}, "run_times": ["structure search with the learned potential PET-MAD and D3 (160 atoms): 199 s on 16 vCPUs (Intel Xeon).", "r²SCAN+rVV10 potentials and edges of a bulk crystal in our DFT code, 2 runs (4 atoms): 6 s each on 16 vCPUs (AMD EPYC).", "HSE06 band edges of a bulk crystal in our DFT code, 2 runs (4 atoms): 14 to 26 s each on 16 vCPUs (AMD EPYC, Intel Xeon).", "r²SCAN+rVV10 relaxation of a slab in our DFT code, 3 runs (72 to 160 atoms): 40 to 1,020 s each on 16 vCPUs (AMD EPYC, Intel Xeon).", "r²SCAN+rVV10 single point of a slab in our DFT code (160 atoms): 864 s on 60 vCPUs (Intel Xeon).", "r²SCAN+rVV10 single point of a slab in our DFT code, 2 runs (72 to 88 atoms): 69 to 251 s each on 16 vCPUs (AMD EPYC, Intel Xeon)."]}